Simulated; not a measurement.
{"material": "Cmcm CaTi₂O₄(001) on F-43m CdTe(100)", "family": "metals on semiconductors and insulators", "design": {"substrate": "CdTe", "film": "CaTi2O4", "fit": 1}, "method": "One abrupt interface between two stoichiometric slabs in vacuum, at 0 K, with the film strained to the substrate. Indices are on the axes of each space group's standard setting. Each crystal was relaxed beforehand in r²SCAN+rVV10 in VASP. The learned potential PET-MAD ranked its faces and endings, and with D3 chose the arrangement, and but for magnetic metals and some other magnets set the film's thinning and inner displacements and each slab's far face, which DFT holds as they are. r²SCAN+rVV10 in our DFT code (PAW, 480 eV, dipole correction) relaxed up to 6 Å on each side of the interface, and the same atoms of each slab alone, for up to three pairs of endings. The values are those of the pair with the highest work of separation less the cost of its two cuts, which is the potential's less what the bare slabs gain in DFT. Band edges are those of the unstrained bulk crystals in HSE06, plus any spin–orbit shift from r²SCAN in VASP, lined up by the atoms' potentials in each slab's middle, and followed to the interface along any field there.", "check_against_measurements": {"summary": "The barriers were compared with published measurements on 249 pairs, whatever face was measured and with a pair's two barriers related by its measured gap, and were 0.45 eV off for electrons and 0.53 for holes (root mean square), with the largest misses on wide gaps. Their differences between two substrates under one metal beat predicting none, though for electrons only narrowly without the gaps of over 5 eV, but those between two metals on one substrate didn't: they were 0.44 eV off against 0.38, though 70% of those measured at 0.2 eV or more had the right sign. The works were compared with those of 62 pairs, mostly from liquid drops on ceramics or glass and then raised by 28% (the median by which the solid metals' calculated surface energies exceed their liquids' measured surface tensions), and were 0.76 J/m² too high on average, most of all on nitrides, SiC and diamond, and their differences were worse than predicting none (1.04 against 0.54 J/m²). The dipole is unchecked. Where two metals' barriers were calculated to differ by 0.65 eV or more, the measured difference was typically a third of that, so a ranking of metals is the calculation's, and may not hold in real contacts. The 25 electron barriers that were calculated at 0.6 eV or less, with 1.5 eV or more for holes, were 0.5 eV too low on average. About a fifth of the library was added after this comparison: most of its magnets, ordered alloys and semimetals, every crystal of over 24 atoms, and those with Pr, Nd or a noble gas. Eleven electron barriers with those metals, seven of them Cr's, were then 0.77 eV off, or 0.43 without Cr on BN, which was 2.2 eV too low. Three more were stopped unfinished.", "properties": {"electron barrier": {"bar": "missed, with an error in a change of substrate of 0.63 eV, against a bar of 0.40 and 1.31 for predicting no change", "least_change_taken_as_resolved": "0.65 eV"}, "hole barrier": {"bar": "missed, with an error in a change of substrate of 0.80 eV, against a bar of 0.40 and 1.71 for predicting no change", "least_change_taken_as_resolved": "0.8 eV"}}, "failed": {"a barrier's change between two metals on one substrate": "an error of 0.44 eV, against a bar of 0.40 and 0.38 for predicting no change", "work of separation": "an error in a change of 1.04 J/m², against a bar of 0.45 and 0.54 for predicting no change"}}, "known_limit": "Against measurements of liquid metals on crystals with a gap, this method's works of separation did worse than predicting no change. They are those of ideal, clean faces, and can be many times the measured ones, above all on diamond, SiC and nitrides. Our DFT code often warns that a k-mesh, which is shifted off Γ, lacks the crystal's symmetry. For 107 bulk crystals with that warning, the HSE06 gaps were within 0.1 eV of VASP's. Its effect on the slabs is untested.", "warnings": ["Nothing tests how far the two crystals would react in time, or whether this interface could be grown. Other faces, endings or oxygen contents can give very different values."], "caution": "Some of these results are doubtful; see the notes after them.", "substrate": {"formula": "CdTe", "space_group": "F-43m", "lattice_lengths_A": [6.527, 6.527, 6.527], "face": "(100)", "cells_in_the_ending": 2, "outer_planes_before_relaxing": "Cd, Te₂ at 1.6 Å", "on_the_relaxed_bare_face": "each element's outermost atom lies at a depth of 0.0 Å for Cd and 0.0 Å for Te", "hse06_gap_eV": 1.29, "r2scan_rvv10_gap_without_spin_orbit_coupling_eV": 1.17, "spin_orbit_coupling_included": true, "bare_ionisation_energy_eV": 5.3, "bare_electron_affinity_eV": 4.01}, "film": {"formula": "CaTi2O4", "space_group": "Cmcm", "lattice_lengths_A": [3.07, 9.7, 10.027], "face": "(001)", "cells_in_the_ending": 1, "outer_planes_before_relaxing": "CaO, O at 1.4 Å, Ti at 1.9 Å, O at 2.5 Å", "on_the_relaxed_bare_face": "each element's outermost atom lies at a depth of 0.0 Å for Ca, 0.1 Å for O and 1.8 Å for Ti", "note": "The lattice lengths are the unstrained crystal's, and the bare levels the strained film's.", "bare_work_function_eV": 2.77}, "fit": "3 cells of CaTi₂O₄(001) on 2 of CdTe(100), with [3-10] along [001], in 42.6 Å² and 91 atoms; the film is strained by +0.2% and −4.8% in the plane and +2.5% along its normal", "values": {"electron_barrier_eV": -0.15, "hole_barrier_eV": 1.44, "work_of_separation_J_per_m2": 1.21, "shortest_distance_across_A": 3.06, "interface_dipole_eV": -1.09}, "standard_errors": {"electron_barrier_eV": 0.2, "hole_barrier_eV": 0.2, "interface_dipole_eV": 0.2}, "definitions": {"electron_barrier_eV": "The substrate's conduction edge less the Fermi level.", "hole_barrier_eV": "The Fermi level less the substrate's valence edge.", "work_of_separation_J_per_m2": "The energy to part the interface into two relaxed slabs, with the film still strained.", "shortest_distance_across_A": "The shortest distance between an atom of the substrate and one of the film.", "interface_dipole_eV": "How far joining raises the film's levels against the substrate's, from where a common vacuum level puts them.", "standard_errors": "Rough allowances for tied endings, a field in a slab, charge in r²SCAN's bands or a semimetal's gap on the k-mesh. They aren't statistical, and leave out the method's own error."}, "search": ["the learned potential PET-MAD, with D3's dispersion, relaxed 64 placings of 4 pairs of endings, and has a work of separation of 1.19 J/m² for this one", "CdTe(100) is made neutral by a partly filled outer plane, and ends, before relaxing and in 2 cells of its face, in Cd, Te₂ at 1.6 Å", "CaTi₂O₄ ends, before relaxing and in one cell of its face, in CaO, O at 1.4 Å, Ti at 1.9 Å, O at 2.5 Å"], "other_endings": ["in the same DFT with CdTe ending in Te, Cd₂ at 1.6 Å, which ranks 0.30 J/m² behind: electron barrier 1.26 eV, hole barrier 0.03 eV, dipole −3.45 eV and work of separation 1.16 J/m², with a bare ionisation energy of 6.25 eV for CdTe and Ca–Te nearest across (its joined cell's furthest atom, of Cd, moved 1.02 Å; less sure, for a field in a slab)", "in the same DFT with CaTi₂O₄ ending in O, Ti at 0.4 Å, O at 1.1 Å, Ti at 1.7 Å, which ranks 0.34 J/m² behind: electron barrier −0.32 eV, hole barrier 1.62 eV, dipole −0.85 eV and work of separation 0.87 J/m², with a bare work function of 2.83 eV for CaTi₂O₄ and O–Cd nearest across (its joined cell's furthest atom, of Cd, moved 1.84 Å; less sure, for charge in r²SCAN's own bands, a negative barrier, a rearranged joined cell and a rearranged bare slab)"], "bonding": "shortest distance across 3.06 Å (Ca–Te, the film's atom first); contacts within 1.17 times their covalent radii and 0.7 Å of both atoms' shortest: Ca–Te 9.4 per nm² at 3.06–3.31 Å, Ca–Cd 2.3 per nm² at 3.24 Å", "structure": {"cell_A": [[4.615, 4.615, 0.0], [-4.615, 4.615, 0.0], [0.0, 0.0, 50.4]], "symbols": "Cd Te Te Cd Cd Te Te Cd Cd Te Te Cd Cd Te Te Cd Cd Te Te Cd Cd Te Te Cd Cd Te Te Cd O Ti O Ti O Ca O O Ti O Ti O Ca O O Ti O Ti O Ca O O Ti O Ti O Ca O O Ti O Ti O Ca O O Ti O Ti O Ca O O Ti O Ti O Ca O O Ti O Ti O Ca O O Ti O Ti O Ca O", "substrate_atoms": 28, "positions_from_the_learned_potential_A": [[-2.31, 6.92, 7.04], [-0.32, 2.31, 7.08], [0.32, 6.92, 7.07], [0.0, 0.0, 8.75], [0.0, 4.62, 8.76], [2.31, 4.6, 10.4], [-2.31, 4.63, 10.4], [-2.31, 6.92, 12.03], [-2.31, 2.31, 12.03], [0.0, 2.31, 13.66], [-0.0, 6.92, 13.66], [-4.62, 4.62, 15.29], [0.0, 4.62, 15.29], [2.31, 4.62, 16.92], [-2.31, 4.62, 16.92], [-2.31, 6.92, 18.55], [-2.31, 2.31, 18.55], [-0.0, 2.31, 20.19], [-0.0, 6.92, 20.19], [-4.62, 4.62, 21.82], [0.0, 4.62, 21.82], [2.3, 4.6, 23.48], [-2.3, 4.6, 23.45], [-2.17, 6.86, 25.07], [-2.17, 2.35, 25.07], [0.08, 2.1, 26.77], [0.08, 7.11, 26.77], [1.6, 4.61, 27.09], [-4.0, 4.61, 43.36], [-0.51, 1.54, 42.79], [-1.73, 3.07, 42.23], [-2.92, 4.61, 41.68], [0.36, 1.54, 41.14], [3.91, 4.61, 39.72], [-2.41, 4.61, 39.74], [0.31, 1.54, 38.28], [-2.95, 4.61, 37.86], [-1.81, 3.06, 37.19], [-0.66, 1.51, 36.53], [-3.92, 4.59, 36.1], [-2.94, 6.13, 34.62], [-1.2, 1.52, 34.62], [-3.95, 4.59, 33.17], [-0.65, 1.52, 32.74], [-1.83, 3.05, 32.12], [-2.97, 4.59, 31.41], [0.31, 1.53, 30.98], [4.14, 4.6, 29.25], [-2.42, 4.6, 29.67], [0.62, 6.15, 43.36], [-0.51, 7.69, 42.79], [2.88, 4.61, 42.23], [1.7, 6.15, 41.68], [0.36, 7.69, 41.14], [-0.7, 6.15, 39.72], [2.21, 6.15, 39.74], [0.31, 7.69, 38.28], [1.66, 6.15, 37.86], [2.81, 4.6, 37.19], [-0.66, 7.66, 36.53], [0.69, 6.12, 36.1], [-2.94, 3.05, 34.62], [-1.2, 7.67, 34.62], [0.66, 6.13, 33.17], [-0.65, 7.67, 32.74], [2.76, 4.59, 32.21], [1.67, 6.1, 31.36], [0.31, 7.66, 30.98], [-0.82, 6.14, 29.53], [2.37, 6.03, 29.71], [0.62, 3.07, 43.36], [-0.51, 4.61, 42.79], [-1.73, 6.15, 42.23], [1.7, 3.07, 41.68], [0.36, 4.61, 41.14], [-0.7, 3.07, 39.72], [2.21, 3.07, 39.74], [0.31, 4.62, 38.28], [1.66, 3.07, 37.86], [-1.81, 6.14, 37.19], [-0.66, 4.59, 36.53], [0.69, 3.05, 36.1], [1.68, 4.59, 34.62], [-1.2, 4.6, 34.62], [0.65, 3.06, 33.17], [-0.65, 4.59, 32.75], [-1.83, 6.14, 32.12], [1.68, 3.09, 31.36], [0.28, 4.6, 30.96], [-0.82, 3.05, 29.54], [2.36, 3.17, 29.71]], "relaxed_positions_A": [[-2.31, 6.92, 7.04], [-0.32, 2.31, 7.08], [0.32, 6.92, 7.07], [0.0, 0.0, 8.75], [0.0, 4.62, 8.76], [2.31, 4.6, 10.4], [-2.31, 4.63, 10.4], [-2.31, 6.92, 12.03], [-2.31, 2.31, 12.03], [0.0, 2.31, 13.66], [0.0, 6.92, 13.66], [-4.62, 4.62, 15.29], [0.0, 4.62, 15.29], [2.31, 4.62, 16.92], [-2.31, 4.62, 16.92], [-2.31, 6.92, 18.55], [-2.31, 2.31, 18.55], [0.0, 2.31, 20.19], [0.0, 6.92, 20.19], [-4.62, 4.62, 21.82], [0.0, 4.62, 21.82], [2.29, 4.61, 23.45], [-2.3, 4.61, 23.43], [-2.25, 6.87, 25.09], [-2.25, 2.34, 25.09], [0.02, 2.07, 26.73], [0.02, 7.14, 26.73], [1.7, 4.61, 27.12], [-4.0, 4.61, 43.37], [-0.51, 1.54, 42.8], [-1.73, 3.08, 42.24], [-2.92, 4.62, 41.69], [0.36, 1.54, 41.15], [3.92, 4.62, 39.74], [-2.41, 4.61, 39.75], [0.31, 1.54, 38.29], [-2.95, 4.61, 37.87], [-1.8, 3.06, 37.21], [-0.66, 1.51, 36.54], [-3.92, 4.59, 36.12], [-2.94, 6.13, 34.63], [-1.2, 1.52, 34.63], [-3.95, 4.6, 33.17], [-0.64, 1.52, 32.75], [-1.85, 3.05, 32.17], [-2.94, 4.6, 31.41], [0.32, 1.53, 30.99], [4.14, 4.6, 29.25], [-2.38, 4.6, 29.68], [0.62, 6.15, 43.37], [-0.51, 7.69, 42.8], [2.88, 4.62, 42.24], [1.7, 6.15, 41.69], [0.36, 7.69, 41.15], [-0.7, 6.15, 39.74], [2.21, 6.15, 39.75], [0.31, 7.7, 38.29], [1.66, 6.15, 37.87], [2.81, 4.6, 37.21], [-0.66, 7.67, 36.54], [0.69, 6.13, 36.12], [-2.94, 3.06, 34.63], [-1.2, 7.68, 34.63], [0.65, 6.14, 33.18], [-0.64, 7.67, 32.75], [2.75, 4.6, 32.25], [1.69, 6.1, 31.37], [0.32, 7.66, 30.99], [-0.77, 6.13, 29.51], [2.39, 6.06, 29.73], [0.62, 3.08, 43.37], [-0.51, 4.62, 42.8], [-1.73, 6.15, 42.24], [1.7, 3.08, 41.69], [0.36, 4.62, 41.15], [-0.7, 3.08, 39.74], [2.21, 3.08, 39.75], [0.31, 4.62, 38.29], [1.66, 3.08, 37.87], [-1.8, 6.14, 37.21], [-0.66, 4.59, 36.54], [0.69, 3.05, 36.12], [1.68, 4.59, 34.63], [-1.2, 4.6, 34.63], [0.65, 3.06, 33.18], [-0.65, 4.6, 32.76], [-1.85, 6.15, 32.17], [1.69, 3.09, 31.37], [0.29, 4.6, 30.97], [-0.77, 3.06, 29.52], [2.39, 3.14, 29.73]], "largest_force_eV_per_A": 0.025}, "notes_on_the_results": {"warnings": ["CdTe's bare levels, and so the dipole, are those of its partly filled plane, and may be far from a real surface's. So may the line-up, where the crystals hardly bond.", "The Fermi level has reached r²SCAN's own conduction band, whose carriers hold it back, so the barriers are less sure. The edges are read just behind the relaxed atoms.", "A negative barrier's size isn't reliable, since the edges were corrected after the charge had settled, and the k-mesh misses the band's extremum. It means that there is little or no barrier, and that the other is about the gap.", "The joined cell has rearranged, moving an atom of Cd in CdTe by 2.1 Å, and another search could end elsewhere.", "Alone, the slab of CdTe has rearranged, moving an atom of Cd by 1.6 Å. Its bare levels are that slab's, and the work is measured against it."]}, "run_times": ["structure search with the learned potential PET-MAD and D3 (91 atoms): 204 s on 16 vCPUs (AMD EPYC).", "r²SCAN+rVV10 potentials and edges of a bulk crystal in our DFT code (2 atoms): 4 s on 16 vCPUs (AMD EPYC).", "HSE06 band edges of a bulk crystal in our DFT code (2 atoms): 9 s on 16 vCPUs (AMD EPYC).", "r²SCAN+rVV10 relaxation of a slab in our DFT code, 4 runs (28 to 91 atoms): 27 to 579 s each on 16 vCPUs (AMD EPYC).", "r²SCAN+rVV10 single point of a slab in our DFT code, 4 runs (28 to 91 atoms): 59 to 357 s each on 16 vCPUs (AMD EPYC).", "r²SCAN+rVV10 relaxation of a slab in our DFT code, 3 runs (63 to 91 atoms): 244 to 1,771 s each on 16 vCPUs (AMD EPYC).", "r²SCAN+rVV10 single point of a slab in our DFT code, 3 runs (63 to 91 atoms): 203 to 1,541 s each on 16 vCPUs (AMD EPYC, Intel Xeon)."]}